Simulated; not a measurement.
{"formula": "Gd3YAu4", "space_group": "Pmm2", "property": "Bader charges", "method": {"name": "r²SCAN, with Bader's analysis of the density", "program": "our DFT code", "known_error": "In our tests on over 100 crystals, our DFT code's and VASP's mean charges of an element differed by 0.01 e in the median, and by about 0.3 e at most, in perchlorates, where our DFT code's match a calculation with all the electrons."}, "notes": ["Sites are numbered by element in the order of the structure's list, and are given only where an element's atoms differ by 0.05 e or more.", "A Bader charge is not an oxidation state: in a salt it's usually smaller, and in an alloy it also counts how the atoms share the space.", "Our own script averages the atoms' charges, and gives any maximum of the density on a bond between two like atoms of a non-metal or metalloid to those atoms.", "Electrons between the atoms, as in an electride, count as an atom's unless the density has a maximum there.", "The values leave out spin–orbit coupling.", "The remaining notes are on the crystal's structure and ground state.", "r²SCAN can choose the wrong magnetic order in a metal."], "caution": "The crystal's structure or ground state is in some doubt; see the notes after the results.", "structure": {"cell": {"a": 3.782, "b": 4.652, "c": 11.057}, "sites": [["Gd", "1a", 0, 0, 0], ["Gd", "1b", 0, 0.5, 0.2775], ["Gd", "1c", 0.5, 0, 0.5027], ["Y", "1d", 0.5, 0.5, 0.7767], ["Au", "1a", 0, 0, 0.7275], ["Au", "1b", 0, 0.5, 0.5532], ["Au", "1c", 0.5, 0, 0.2265], ["Au", "1d", 0.5, 0.5, 0.0504]], "relaxed_in": "r²SCAN", "starting_structure": "a guess, made by putting other elements into another crystal's structure, and relaxing or resizing it with learned potentials"}, "values": {"mean_charges_e": {"Gd": 1.58, "Y": 1.74, "Au": -1.62}, "charges_of_unlike_sites_e": {"Au1": -1.68, "Au2": -1.62, "Au3": -1.57, "Au4": -1.61}, "mean_basin_volumes_Å3": {"Gd": 18.6, "Y": 16.3, "Au": 30.7}}, "ground_state": {"method": "r²SCAN", "program": "our DFT code", "energy_above_hull_meV_per_atom": 1, "magnetic_order": "antiferromagnetic", "kind_of_order_is_decided_in_this_method": false}, "notes_on_the_results": {"notes": ["The remaining notes are on the crystal's structure and ground state.", "The magnetic order is undecided, since the lowest states are too close to rank with confidence."]}, "run_times": {"this_property": ["Our DFT code, r²SCAN single point with Bader charges (16 atoms, 288 k-points, spin-polarised): 15 min on 16 vCPUs (Intel Xeon)."]}}